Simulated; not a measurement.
{"property": "ideal shear strength", "host": "BaZrO3", "host_structure": "cubic perovskite", "load": "shear on (0 0 1) along [1 1 0]", "series": ["Ideal strengths of cubic perovskite BaZrO3", "The ideal strength of cubic perovskite crystals in shear on (0 0 1) along [1 1 0]"], "definition": "The crystal's (0 0 1) planes, whose normal is z, are sheared evenly towards [1 1 0], which is x, with its atoms and the other five stresses relaxed. The ideal strength is the first peak of the true stress against the engineering strain, along a path that keeps the cell's periodicity and the symmetry that the load leaves. It is an upper bound for a crystal with no defects, and real ones usually fail far below it.", "method": "r²SCAN, PBEsol and RPBE each relaxed the crystal and followed its own path, in VASP 6.6.1 (a patched build), in a cell of 5 atoms with 256 k-points and Gaussian smearing of 0.07 eV. All values are from plane waves to 600 eV and the PAW datasets Ba_sv_GW, Zr_sv_GW and O_GW_new. Stresses were corrected for the basis's Pulay stress. An optimiser of ours relaxed whatever the load's symmetry leaves free, until what was left should change the stress by about 1% or 0.02 GPa, though a point, even the peak, can be some 6% high where the crystal is about to give way. The highest point was then nudged, within that symmetry, and relaxed again more tightly. A fall of under 2% or 0.03 GPa isn't counted as a peak. The peak is the highest calculated point, so its strain can be off by half a step, and its stress can be about 2% low. HSE06 is a single point at r²SCAN's peak, on 54 k-points. Its stress is the slope of its energy along that path, with r²SCAN's change to the finer mesh added, so it only estimates its own peak. The runs had no spin. r²SCAN's path was tested near its highest stress, and further back if it was unstable there. The test took the phonons by finite displacements (Phonopy), at the 4 wavevectors of a supercell of 20 atoms with 24 k-points, and long waves in every direction from the elastic constants under that stress. It misses instabilities at other wavevectors, and any that has healed by that strain. Wavevectors are in the conventional cell's reciprocal vectors. A long wave's stiffness isn't given where a phonon at Γ is imaginary. Gaps are those on the k-mesh. There is no spin–orbit coupling, zero-point motion or temperature.", "known_errors": "On the cases calculated so far, the main method missed its check against published measurements, most of them taken from abstracts or at second hand: a crystal's lowest limit in shear differed from the stress at an indenter's first pop-in by 38% (1.9 GPa) at the median of 22 crystals, and was the higher in 12, and the order was right in 83% of the pairs whose measurements differ by over 30%. In a sample of cases, a finer k-mesh with less smearing moved most peaks by under 1%, but several metals' by up to 7%. Where a curve pauses, the mesh can also decide whether that pause counts as the first peak, and so change the value severalfold. Single points in a second code, our DFT code, on the same structures gave most peak stresses within 2%, and all over 1 GPa within 6%. Where PBEsol's peak was estimated in the same way as HSE06's, as a test, it missed that functional's own by 1% at the median, but by over 10% in a few cases.", "peak_stress_GPa": {"r2SCAN": 28.9, "PBEsol": 28.3, "RPBE": 24.6, "HSE06": 29.1}, "agreement": "The methods span 4.5 GPa, or 16% of their mean size.", "strain_at_the_peak_percent": {"r2SCAN": 36.5, "PBEsol": 38.5, "RPBE": 35.0}, "how_the_path_ends": {"r2SCAN, PBEsol and RPBE": "The stress passes through a smooth peak."}, "earlier_instability": "In r²SCAN the path becomes unstable at about 13.8% strain and 12.8 GPa, which is 44% of its highest stress, by a soft phonon at Γ. Beyond that the crystal would leave this path. It may fail there, or turn into a less symmetric form that carries more, which wasn't followed.", "peak_stress_over_modulus_under_this_load_r2SCAN": 0.318, "unstrained_crystal": {"space_group": "Pm-3m (221)", "conventional_cell_to_which_the_indices_refer": {"r2SCAN": {"a_ang": 4.205}, "PBEsol": {"a_ang": 4.182}, "RPBE": {"a_ang": 4.261}}, "modulus_under_this_load_from_the_elastic_constants_r2SCAN_GPa": 91, "the_same_from_a_parabola_through_the_path's_first_three_points_r2SCAN_GPa": 91, "structure_r2SCAN": {"cell_ang": [[2.974, -2.974, 0.0], [2.974, 2.974, 0.0], [0.0, 0.0, 4.205]], "atoms_ang": ["Ba 0.000 0.000 0.000", "Zr 2.974 0.000 2.103", "O 2.974 0.000 0.000", "O 1.487 1.487 2.103", "O 1.487 -1.487 2.103"]}}, "path_r2SCAN": {"columns": ["strain_percent", "stress_GPa", "energy_meV_per_atom", "volume_change_percent", "strain_along_z_percent", "the_Ba–O_bond_that_stretches_most_ang", "gap_eV"], "rows": ["0.0 | 0.0 | 0.0 | 0.0 | 0.0 | 2.974 | 3.72", "1.4 | 1.27 | 0.8 | 0.0 | 0.0 | 2.989 | 3.66", "3.5 | 3.19 | 5.2 | 0.0 | 0.0 | 3.011 | 3.56", "7.0 | 6.39 | 20.7 | 0.0 | 0.1 | 3.051 | 3.36", "10.5 | 9.64 | 46.8 | 0.1 | 0.2 | 3.092 | 3.15", "14.0 | 12.9 | 83.5 | 0.1 | 0.3 | 3.134 | 2.92", "17.5 | 16.2 | 131.0 | 0.2 | 0.6 | 3.179 | 2.67", "21.0 | 19.5 | 189.4 | 0.4 | 1.0 | 3.226 | 2.41", "24.5 | 22.6 | 258.8 | 0.6 | 1.8 | 3.277 | 2.11", "28.0 | 25.4 | 338.6 | 1.0 | 2.8 | 3.33 | 1.82", "31.5 | 27.6 | 427.4 | 1.7 | 4.5 | 3.391 | 1.55", "35.0 | 28.9 | 522.8 | 2.5 | 6.7 | 3.457 | 1.31", "36.5 | 28.9 | 563.0 | 3.2 | 8.0 | 3.491 | 1.23", "38.5 | 28.8 | 618.9 | 4.1 | 9.8 | 3.536 | 1.13", "42.0 | 27.5 | 711.9 | 6.2 | 13.5 | 3.624 | 1.0"]}, "tests_of_stability_r2SCAN": {"columns": ["strain_percent", "lowest_phonon"], "rows": ["14.0 | 0.33i THz at Γ", "17.5 | 1.84i THz at Γ", "21.0 | 3.40i THz at Γ", "35.0 | 10.17i THz at Γ"]}, "path_PBEsol_strain_percent_and_stress_GPa": "0.0 0.0; 1.4 1.2; 3.5 2.99; 7.0 6.0; 10.5 9.06; 14.0 12.1; 17.5 15.3; 21.0 18.4; 24.5 21.4; 28.0 24.2; 31.5 26.5; 35.0 28.1; 38.5 28.3; 42.0 27.4", "path_RPBE_strain_percent_and_stress_GPa": "0.0 0.0; 1.4 1.14; 3.5 2.85; 7.0 5.72; 10.5 8.62; 14.0 11.5; 17.5 14.5; 21.0 17.4; 24.5 20.1; 28.0 22.4; 31.5 24.1; 35.0 24.6; 38.5 23.9", "at_the_highest_stress_r2SCAN": {"space_group": "C2/m (12)", "stresses_xx_yy_zz_yz_xz_xy_GPa_tension_positive": [0.02, 0.01, 0.01, 0.0, 28.9, 0.0], "bonds_in_the_cell_with_their_lengths_unstrained_and_here_ang": ["4 Ba–O: 2.97 to 3.49", "2 Zr–O: 2.10 to 2.40", "2 Ba–O: 2.97 to 2.93", "4 Zr–O: 2.10 to 2.06", "2 Ba–O: 2.97 to 2.88", "4 Ba–O: 2.97 to 2.79"], "structure": {"cell_ang": [[2.884, -2.931, 0.0], [2.884, 2.931, 0.0], [1.534, 0.0, 4.542]], "atoms_ang": ["Ba 0.000 0.000 0.000", "Zr 3.651 0.000 2.271", "O 2.884 0.000 0.000", "O 2.209 1.466 2.271", "O 2.209 -1.466 2.271"]}}, "gaps_there_on_HSE06's_mesh_eV": {"HSE06": 2.12, "r2SCAN": 1.22}, "run_times": ["r²SCAN relaxation of the crystal, in VASP (5 atoms): 113 s on 16 vCPUs (AMD EPYC).", "r²SCAN relaxations along the path, in VASP (5 atoms): 978 s on 16 vCPUs (AMD EPYC).", "HSE06 single point at the peak, in VASP (5 atoms): 406 s on 32 vCPUs (Intel Xeon).", "r²SCAN single point at the peak, in VASP (5 atoms): 25 s on 16 vCPUs (AMD EPYC).", "r²SCAN phonons and stiffness of the unstrained crystal, in VASP (20 atoms): 229 s on 32 vCPUs (AMD EPYC).", "r²SCAN phonons and stiffness of the strained crystal, in VASP, 4 runs (20 atoms): 903 to 1,193 s each on 32 vCPUs (AMD EPYC, Intel Xeon).", "PBEsol relaxation of the crystal, in VASP (5 atoms): 33 s on 16 vCPUs (AMD EPYC).", "PBEsol relaxations along the path, in VASP (5 atoms): 313 s on 16 vCPUs (Intel Xeon).", "RPBE relaxation of the crystal, in VASP (5 atoms): 22 s on 16 vCPUs (Intel Xeon).", "RPBE relaxations along the path, in VASP (5 atoms): 277 s on 16 vCPUs (AMD EPYC)."]}